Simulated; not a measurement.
{"title": "Diffusion of Pt through C49 TiSi₂, as an interstitial", "series": ["Guests in C49 TiSi₂, between the sites", "Pt in silicides, between the sites"], "method": "Plane-wave PAW DFT in our DFT code, in a neutral periodic cell of the ideal crystal, of fixed size, at 0 K, with no zero-point energy or spin–orbit coupling. The learned potential PET-OMat-S 1.0 proposed starting structures, and gives none of the values. r²SCAN relaxed them with quicker settings: a 2×2×2 k-mesh, a smearing of 0.2 eV, coarser grids, larger cores for a host's late metals, and plane waves that fade out around 390 eV. r²SCAN's energies are single points at those structures, on a 5×5×5 mesh (interpolated from a coarser one) with that cutoff at 570 eV and a search for lower electronic and magnetic states, and are extrapolated from a smearing of 0.1 eV to none. PBEsol, RPBE and optB86b-vdW gave single points on the coarse mesh, with spin only where r²SCAN has moments and with those structures stretched to each one's own lattice, and take r²SCAN's correction for the mesh.", "search": "The potential found 14 forms and tried 80 paths between them. r²SCAN then made 20 relaxations, screened the saddles that could matter by single points, and made 20 climbing-image elastic bands, from bent starts. No saddle's vibrations were calculated. The search lets the guest push out a host atom that stays near, but adds no other defect to the ideal crystal. This is diffusion through the perfect lattice, while in a real film grain boundaries are often much faster.", "definitions": "The migration barrier is the highest saddle of the lowest path found on which the guest can travel without end, over the defect's lowest form. The highest saddle over the guest's own element is the solution energy plus the barrier. The guest comes from face-centred cubic Pt. A relaxation volume is by how much the defect would swell the crystal at a fixed shape (which the bulk modulus also assumes), and directions are on the conventional cell's three axes.", "known_errors": "Interstitials' barriers in compounds haven't been checked against measurements. In tests, a final mesh 1.6 times as dense moved 9 barriers by 0.01 eV on average (0.4% of their size, and 0.03 eV at most), and 21 vacancies' formation energies by 0.03 eV on average (1.4% of their size, and 0.13 eV at most). Cells of twice the size moved 14 barriers by 0.09 eV on average (3.0% of their size, and 0.39 eV at most), and 12 vacancies' formation energies by 0.07 eV on average (2.3% of their size, and 0.29 eV at most). VASP in our DFT code's place moved 7 barriers by 0.01 eV on average (0.3% of their size, and 0.02 eV at most), and 4 vacancies' formation energies by 0.01 eV on average (0.3% of their size, and 0.02 eV at most). The search can miss a lower path or form. Of 53 routes that a test searched again, twice as hard and with other potentials, 4 ended with a saddle or a resting form over 0.1 eV lower, and 2 with one that much higher, by up to 23% of the barrier. ", "host": {"name": "C49 TiSi₂", "structure": "ZrSi₂ type (C49)", "space_group": "Cmcm (63)", "r²SCAN lattice constants, Å": [3.527, 13.514, 3.565], "r²SCAN bulk modulus, GPa": 139, "supercell": "120 sites, at least 13.2 Å from their images", "formation energy, eV per atom": {"r²SCAN": -0.55, "PBEsol": -0.67, "RPBE": -0.52, "optB86b-vdW": -0.57}, "r²SCAN mean Bader charges, e": {"Ti": 1.25, "Si": -0.62}, "r²SCAN chemical potentials, in eV from the pure elements'": {"Ti-rich (where Si vacancies cost nothing)": {"Ti": -0.25, "Si": -0.7}, "Si-rich": {"Ti": -1.66, "Si": 0.0}}}, "values": {"migration barrier, eV": {"r²SCAN": 2.72, "PBEsol": 2.58, "RPBE": 2.48, "optB86b-vdW": 2.56}, "solution energy, eV": {"r²SCAN": 1.15, "PBEsol": 1.43, "RPBE": 1.11, "optB86b-vdW": 1.32}, "highest saddle over the guest's own element, eV": {"r²SCAN": 3.87, "PBEsol": 4.01, "RPBE": 3.59, "optB86b-vdW": 3.89}, "directions": "That barrier is for travel along [1 0 0] or any equivalent.", "migration barrier within the (0 1 0) plane or any equivalent, eV": {"r²SCAN": 2.78, "PBEsol": 2.69, "RPBE": 2.56, "optB86b-vdW": 2.61}, "migration barrier in all three dimensions (an upper bound), eV": {"r²SCAN": 3.89, "PBEsol": 3.71, "RPBE": 3.5, "optB86b-vdW": 3.55}, "agreement": "r²SCAN, PBEsol, RPBE and optB86b-vdW put the migration barrier from 2.48 to 2.72 eV, a spread of 9% of r²SCAN's value."}, "rates": {"about": "Each is log₁₀ of a rate in s⁻¹, as ν exp(−E/kT) with that functional's energy. ν is 5.4 THz, the frequency in a sine-shaped well of the limiting hop's r²SCAN height, length and mass. That leaves out the entropy and the number of equivalent hops, which can add two or more decades, and an error of 0.1 eV is 0.75 decades at 400 °C.", "one interstitial's passages over the highest saddle": {"100 °C": {"r²SCAN": -24.1, "PBEsol": -22.1, "RPBE": -20.8, "optB86b-vdW": -21.9}, "400 °C": {"r²SCAN": -7.7, "PBEsol": -6.6, "RPBE": -5.8, "optB86b-vdW": -6.5}, "800 °C": {"r²SCAN": -0.1, "PBEsol": 0.6, "RPBE": 1.1, "optB86b-vdW": 0.7}}}, "the lowest form, in r²SCAN": {"form": "The guest lies off the sites, 1.88 Å from the nearest.", "guest's nearest atoms' distances, Å": {"Si": [2.25, 2.27, 2.27, 2.28, 2.28], "Ti": [2.79, 2.88, 2.88, 2.88, 2.88]}, "guest's Bader charge, e": -3.29, "guest's Bader volume, Å³": 23.7, "guest's moment, μB": 0.0, "relaxation volume, Å³": 27.5, "atoms around the guest (x y z from it, Å)": "Si 0.00 2.25 0.00; Si 2.14 -0.74 0.00; Si -2.14 -0.74 0.00; Si 0.00 -0.77 -2.15; Si 0.00 -0.77 2.15; Ti 0.00 -2.79 0.00; Ti 1.79 1.29 -1.84; Ti -1.79 1.29 -1.84; Ti 1.79 1.29 1.84; Ti -1.79 1.29 1.84"}, "the highest saddle, in r²SCAN": {"on a hop in which": "an atom of Si moves 1.79 Å and an atom of Si moves 1.77 Å", "guest's nearest atoms' distances, Å": {"Si": [2.22, 2.39, 2.42, 2.63], "Ti": [2.64, 2.77, 2.86, 2.88]}, "guest's moment, μB": 0.0, "relaxation volume, Å³": 26.9, "atoms around the guest (x y z from it, Å)": "Si -2.01 -0.58 -0.73; Si 1.60 -0.03 1.76; Si 1.59 -0.02 -1.82; Si -1.92 -0.01 1.79; Ti 1.67 2.04 -0.07; Ti -0.24 -2.09 1.79; Ti -2.06 1.99 -0.05; Ti -0.23 -2.09 -1.97; Si 1.50 -2.49 -0.07; Si -0.20 2.45 1.69; Si -0.22 2.41 -1.84; Si 3.35 -0.05 -0.06; Si -1.96 -2.86 -0.07"}, "path": {"about": "Energies here are r²SCAN's with the quicker settings, over form A, which is the lowest with the final ones. These hops can be repeated without end, and each round advances the guest by 3.53 Å along [1 0 0] on average.", "forms": {"A": {"energy, eV": 0.0, "form": "The guest lies off the sites, 1.88 Å from the nearest."}, "B": {"energy, eV": 1.62, "form": "The guest is on a site of Si, 0.19 Å from its centre. An atom of Si (2.2 Å from the guest) lies off the sites, 2.17 Å from an atom of Si."}, "C": {"energy, eV": 1.9, "form": "The guest is on a site of Si, 0.1 Å from its centre. An atom of Si (4.1 Å from the guest) lies off the sites, 2.22 Å from an atom of Si."}}, "hops": [{"from": "A", "to": "B", "in which": "the guest moves 1.8 Å and an atom of Si moves 1.72 Å", "top, eV": 2.13}, {"from": "B", "to": "C", "in which": "an atom of Si moves 1.79 Å and an atom of Si moves 1.77 Å", "top, eV": 2.71}, {"from": "C", "to": "C", "in which": "an atom of Si moves 1.72 Å and an atom of Si moves 1.72 Å", "top, eV": 2.7}, {"from": "C", "to": "B", "in which": "an atom of Si moves 1.79 Å and an atom of Si moves 1.77 Å", "top, eV": 2.71}, {"from": "B", "to": "A", "in which": "the guest moves 1.8 Å and an atom of Si moves 1.72 Å", "top, eV": 2.13}]}, "run_times": ["r²SCAN relaxation of the perfect supercell, in our DFT code (120 atoms): 64 s on 16 vCPUs (AMD EPYC).", "r²SCAN single points at the full cutoff, on the fine mesh with a search for lower electronic states, and on the coarse mesh, in our DFT code, 8 runs (120 to 121 atoms): 33 to 57 s each on one H100.", "single points in PBEsol, RPBE, optB86b-vdW, in our DFT code, 2 runs (120 to 121 atoms): 11 to 38 s each on one H100.", "relaxations of a reference crystal or molecule in each functional, in our DFT code, 8 runs (1 to 8 atoms): 11 to 103 s each on 8 vCPUs (AMD EPYC, AMD EPYC 9755).", "a search for forms and paths with the learned potential PET-OMat-S 1.0, which only proposes structures (121 atoms): 1,187 s on 8 vCPUs (AMD EPYC).", "a stretch of the search for the lowest path, which is many r²SCAN relaxations and elastic bands, in our DFT code (121 atoms): 321 s on one H100."]}